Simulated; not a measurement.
{"reaction": "ScBr3 + BH3 → ScHBr2 + BH2Br", "what": "Exchange of ligands in the gas: Br on Sc changes places with H on the B of BH3.", "about": "One reaction of two uncharged molecules in the gas. The first is a precursor for atomic layer or chemical vapour deposition, a fragment of one or the product of its earlier exchanges, and the other a co-reactant, etchant, by-product or radical that it may meet. Such reactions run where doses overlap, and are only analogues of those on a surface. The reaction was listed by rule, so the same pair may react faster in another way, and its molecules may never have been made. Each is taken as a monomer, though some, such as BH3 and many of Al's, dimerise. Formulas show which atoms are joined, and no multiple bonds.", "method": {"program": "PySCF 2.15.1, in Gaussian basis sets with density fitting. Elements beyond Kr have scalar-relativistic core potentials, and lighter ones no relativity.", "search": "The learned potential OrbMol-v2 searched each molecule's shapes, conformers and spins. It sought the path from random guesses with the bonds half made, and by drawing the free molecules together, and followed each saddle down on both sides. Isomers of one complex are taken to interconvert freely.", "structures": "The lowest few forms of each molecule and the lowest path's saddles were relaxed in ωB97X-D3(BJ), in def2-TZVP with def2-SVP on C and H. So were that path's intermediates, and the reactants' complex and the deepest one where the potential binds them by over 34 kJ/mol, in one whole spin. That functional also gave the harmonic vibrations (by finite differences), the dipoles, the Mayer bond orders and the Hirshfeld charges, whose free atoms are spherical, spin-restricted Hartree–Fock ones.", "energies": "Single points on those structures in def2-TZVPD, with no counterpoise correction. ωB97M-V is the main method, and each molecule has the spin that is lowest in it. Open shells are unrestricted, and so is a singlet saddle, pair's complex or molecule with a partly filled d shell, where ωB97X-D3(BJ) finds that lower. Those states were tested for stability only in that functional, from which the others start. The d⁰ molecules of Cr, Ru and Os were tested too, unless a doubt says otherwise, but are taken as open shells only where all four functionals prefer that by 8 kJ/mol or more, since exact exchange favours it. Other singlet molecules are restricted and untested. r²SCAN has no exact exchange, and usually puts barriers too low. Spin–orbit coupling is left out, but for the levels of free O, OH and halogen atoms, which are from separate first-order PBE0 runs in our DFT code.", "CCSD(T)": "On restricted Hartree–Fock orbitals with a frozen core, in def2-TZVPP, plus MP2's change on going to def2-QZVPP. It isn't extrapolated to a complete basis. Transition metals' outer s and p shells, and the d shells of Ga to Br and In to I, are correlated in these valence bases with no counterpoise correction, which overbinds their saddles and complexes (by up to 26 kJ/mol, or 39%, in a few tests in MP2).", "thermal_terms": "Ideal gases at 1 bar, of rigid rotors with unscaled harmonic vibrations, each in one conformer. The entropy of modes under about 100 cm⁻¹ is damped by Grimme's formula. All the methods share these terms.", "rates": "Transition-state theory from the free reactants over each saddle, with Eckart's tunnelling. That is in series with their meeting, as hard spheres 5 Å across, and with the products' parting, by detailed balance with such a meeting (or for a single product, with its falling apart at kT/h). They're forward rates, in the limit of high pressure, with any complex in a steady state. An error of 10 kJ/mol changes one eightfold at 300 °C. The shared entropies' error can be tenfold too, and isn't in the spread."}, "known_errors": ["Against measurements on small molecules, ωB97M-V missed three of our five marks. Its reaction enthalpies are off by 7 kJ/mol on average (8%) in 27 cases with no transition metal, which passed, and by 20 (24%) in 14 with one, which missed. Its 16 rates of abstraction are off threefold on average, which passed. Its 12 other rates are off twentyfold, and their changes between like cases by 106%, which missed. The worst are its only two of transition metals: Ti(NMe2)4 with NH3 is ten million times too slow, for no known reason, and Fe(CO)4 with H2, which changes spin, 20,000 times too fast. Its 20 activation energies are off by 7 kJ/mol (42%), which missed. In that order CCSD(T), which lacks that Ti case, is off by 6%, 16%, elevenfold, eightfold and 21%. Four more cases have no calculated rate. Nearly all the rates are of silanes and germanes, and none is of Mo, W, Ru, Rh or Ir, nor of an exchange between centres, a silylation, an addition to an oxo or a transfer of O.", "In 47 random cases with a rate, most of them small, a separate search from other random starts gave one over ten times higher in 1 (2%), by 300,000 times, and over ten times lower in 2.", "DFT refines only the potential's lowest saddle for a stage, unless that fails. "], "molecules": {"ScBr3": {"spin": "singlet", "reacting_bonds": ["Sc–Br 2.41 Å, order 1.12"], "charges_e": ["Sc +0.59"], "dipole_D": 0.01, "symmetry_number": 6}, "BH3": {"spin": "singlet", "reacting_bonds": ["B–H 1.20 Å, order 0.98"], "charges_e": ["B +0.18"], "dipole_D": 0.0, "symmetry_number": 6}, "ScHBr2": {"spin": "singlet", "reacting_bonds": ["Sc–H 1.78 Å, order 0.97"], "charges_e": ["Sc +0.65"], "dipole_D": 0.44, "symmetry_number": 2}, "BH2Br": {"spin": "singlet", "reacting_bonds": ["B–Br 1.89 Å, order 1.34"], "charges_e": ["B +0.15"], "dipole_D": 0.66, "symmetry_number": 2}}, "reaction_enthalpy_at_298_K_kJ_mol": {"ωB97M-V": 126.6, "PW6B95-D3(BJ)": 132.7, "PBE0-D3(BJ)": 130.8, "r²SCAN-D4": 137.1, "CCSD(T)": 137.9, "range": "11.3 kJ/mol, 8% of their mean size", "signs": "agree"}, "of_which_zero_point_kJ_mol": -3.8, "reaction_entropy_at_298_K_J_mol_K": 29.5, "ωB97M-V_reaction_free_energy_at_1_bar_kJ_mol": {"100 °C": 115.0, "200 °C": 111.3, "300 °C": 107.3, "400 °C": 103.2}, "paths": [{"whole_spin": "singlet", "tries": 64, "path": "The lowest found. A lower one may exist.", "stages": [{"no_barrier": "On the potential the free reactants can fall together into an intermediate with both the old and the new bonds with no barrier. ωB97X-D3(BJ) single points at 25 places on that approach, from +1 to -136 kJ/mol over those molecules in their lowest spins, show none over 4 kJ/mol, though one between two of them wouldn't show, and that functional and basis tend to bind more than ωB97M-V does."}, {"no_barrier": "On the potential the free products can fall together into an intermediate with both the old and the new bonds with no barrier. ωB97X-D3(BJ) single points at 25 places on that approach, from +0 to -286 kJ/mol over those molecules in their lowest spins, show none over 4 kJ/mol, though one between two of them wouldn't show, and that functional and basis tend to bind more than ωB97M-V does."}], "lowest_complexes_found": [{"what": "an intermediate with both the old and the new bonds", "enthalpy_over_the_free_reactants_at_298_K_kJ_mol": {"ωB97M-V": -114.1, "PW6B95-D3(BJ)": -124.8, "PBE0-D3(BJ)": -130.2, "r²SCAN-D4": -125.3, "range": "16.1 kJ/mol, 13% of their mean size", "signs": "agree"}, "entropy_at_298_K_J_mol_K": -143.3, "parting": ["Sc–Br 2.55 Å, order 0.63", "B–H 1.23 Å, order 0.77"], "forming": ["Sc–H 2.14 Å, order 0.20", "B–Br 2.14 Å, order 0.76"], "other_bonds_between_the_two": ["Sc–B 2.36 Å, order 0.35", "Sc–H 2.14 Å, order 0.20"], "charge_on_the_first_reactants_atoms_e": 0.13}]}], "rates": {"no_saddle": "The methods enter only by the reaction's free energy, so their agreement says nothing of the rate's error.", "°C": [100, 200, 300, 400], "log10_rate_constant_cm3_per_molecule_and_s": {"ωB97M-V": [-25.7, -21.8, -19.2, -17.4], "PW6B95-D3(BJ)": [-26.5, -22.5, -19.8, -17.9], "PBE0-D3(BJ)": [-26.2, -22.3, -19.6, -17.8], "r²SCAN-D4": [-27.1, -22.9, -20.2, -18.3], "CCSD(T)": [-27.2, -23.0, -20.3, -18.3], "range": [1.5, 1.2, 1.1, 0.9]}, "ωB97M-V_log10_chance_per_collision": [-16.4, -12.6, -10.1, -8.4], "ωB97M-V_limited_at_300_°C_by": "the products' parting, so this is only a ceiling, and the need to line up can make the real rate far lower"}, "doubts": ["Some of these results are doubtful; see the notes after them."], "notes_on_the_results": {"doubts": ["At 100 °C and 1 bar a complex's free energy in ωB97M-V is 61 kJ/mol under both the free reactants' and the products'. So once collisions have cooled it the pair can be held there, and the products may come far more slowly than this rate, which counts only free reactants."]}, "run_times": ["search over shapes, conformers and spins, with the learned potential OrbMol-v2, 4 runs (4 atoms): 11 to 17 s each on 4 vCPUs (AMD EPYC, Intel Xeon).", "ωB97X-D3(BJ) relaxations and vibrations, and single points in four functionals, in PySCF (4 atoms): 132 s on 8 vCPUs (AMD EPYC).", "ωB97X-D3(BJ) relaxations and vibrations, and single points in four functionals, in PySCF, 3 runs (4 atoms): 14 to 103 s each on 4 vCPUs (AMD EPYC).", "search for a reaction's path, with the learned potential OrbMol-v2 (8 atoms): 147 s on 16 vCPUs (AMD EPYC).", "ωB97X-D3(BJ) single points along a path, in PySCF, 2 runs (8 atoms): 293 to 318 s each on 8 vCPUs (Intel Xeon).", "ωB97X-D3(BJ) relaxation of a complex, its vibrations, and single points in four functionals, in PySCF (8 atoms): 675 s on 8 vCPUs (Intel Xeon).", "CCSD(T) in a triple-zeta basis, and MP2 in that and a quadruple-zeta one, in PySCF, 2 runs (4 atoms): 116 to 346 s each on 8 vCPUs (AMD EPYC).", "CCSD(T) in a triple-zeta basis, and MP2 in that and a quadruple-zeta one, in PySCF, 2 runs (4 atoms): 5 to 48 s each on 4 vCPUs (AMD EPYC)."]}